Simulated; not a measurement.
{"series": "Adsorption of the methylchlorosilanes on a free monolayer of MoS₂, beyond DFT", "what_changes": "the number of Cl", "about": "These values are gathered from the members' own records, and the series may have further members that aren't given here. A pair of members is compared in the methods that have both. The methods disagree on it if two put it in opposite orders, each by more than any stated margin, and it's otherwise too close to tell if one is within that margin. Signs are counted likewise. A percentage is null where the mean size is within the margin. Agreement between methods doesn't show that they're right.", "quantities": [{"quantity": "adsorption energy, in eV", "methods_and_checks": ["Plane-wave PAW DFT, with one adsorbate in a periodic slab's cell. A learned potential proposed the poses, r²SCAN+rVV10 relaxed the best, and the other functionals took its lowest structure, which they relaxed again on metals and left as it was elsewhere, so another form may be lower in them. Each value is for the lowest structure found in which the adsorbate stays whole, counted from the clean slab and the free adsorbate, and is negative for binding. A member that reacted in every start, or in effect in its lowest structure, is missing. Reactions weren't searched for and no barrier was calculated, so a member with no remark on a lower product may be only metastable too. Members can also differ in their cell, as each one's coverage shows, and unlike surfaces in their slab's thickness and in how fully they're ended. The methods beyond DFT are single points on r²SCAN+rVV10's structures. The RPA takes the whole slab and PBEsol's orbitals, and rSE adds renormalised single excitations. A CCSD(T)-corrected value is RPA+rSE's on the slab, or failing that r²SCAN+rVV10's, plus CCSD(T)'s difference from it on a capped cluster."], "members": [{"member": "SiMe3Cl", "note": "0.7 per nm²; no bond to the surface; in r²SCAN+rVV10 its class is unchecked against measurements; in RPA+rSE its class is unchecked against measurements", "RPA+rSE": -0.36, "RPA": -0.3, "r²SCAN+rVV10": -0.37, "rev-vdW-DF2": -0.37, "RPBE-D3": -0.43, "HSE06-D3": -0.57, "ωB97M-V": -0.46}, {"member": "SiCl4", "note": "0.7 per nm²; no bond to the surface; in r²SCAN+rVV10 its class is unchecked against measurements; in RPA+rSE its class is unchecked against measurements", "RPA+rSE": -0.38, "RPA": -0.33, "r²SCAN+rVV10": -0.38, "rev-vdW-DF2": -0.37, "RPBE-D3": -0.42, "HSE06-D3": -0.62, "ωB97M-V": -0.47}], "agreement": {"margin": 0.05, "all methods": {"on_each_member's_sign": {"agree": 2, "disagree": 0}, "on_each_pair's_order": {"agree": 0, "disagree": 0, "too_close_to_tell": 1}}, "RPA against RPA+rSE": {"on_each_member's_sign": {"agree": 2, "disagree": 0}, "on_each_pair's_order": {"agree": 0, "disagree": 0, "too_close_to_tell": 1}, "mean_difference": 0.055, "mean_absolute_difference_as_percent_of_the_mean_size": 14.9, "mean_absolute_difference_in_changes_between_members_as_percent_of_their_mean_size": null}, "r²SCAN+rVV10 against RPA+rSE": {"on_each_member's_sign": {"agree": 2, "disagree": 0}, "on_each_pair's_order": {"agree": 0, "disagree": 0, "too_close_to_tell": 1}, "mean_difference": -0.005, "mean_absolute_difference_as_percent_of_the_mean_size": 1.4, "mean_absolute_difference_in_changes_between_members_as_percent_of_their_mean_size": null}, "rev-vdW-DF2 against RPA+rSE": {"on_each_member's_sign": {"agree": 2, "disagree": 0}, "on_each_pair's_order": {"agree": 0, "disagree": 0, "too_close_to_tell": 1}, "mean_difference": 0.0, "mean_absolute_difference_as_percent_of_the_mean_size": 2.7, "mean_absolute_difference_in_changes_between_members_as_percent_of_their_mean_size": null}, "RPBE-D3 against RPA+rSE": {"on_each_member's_sign": {"agree": 2, "disagree": 0}, "on_each_pair's_order": {"agree": 0, "disagree": 0, "too_close_to_tell": 1}, "mean_difference": -0.055, "mean_absolute_difference_as_percent_of_the_mean_size": 14.9, "mean_absolute_difference_in_changes_between_members_as_percent_of_their_mean_size": null}, "HSE06-D3 against RPA+rSE": {"on_each_member's_sign": {"agree": 2, "disagree": 0}, "on_each_pair's_order": {"agree": 0, "disagree": 0, "too_close_to_tell": 1}, "mean_difference": -0.225, "mean_absolute_difference_as_percent_of_the_mean_size": 60.8, "mean_absolute_difference_in_changes_between_members_as_percent_of_their_mean_size": null}, "ωB97M-V against RPA+rSE": {"on_each_member's_sign": {"agree": 2, "disagree": 0}, "on_each_pair's_order": {"agree": 0, "disagree": 0, "too_close_to_tell": 1}, "mean_difference": -0.095, "mean_absolute_difference_as_percent_of_the_mean_size": 25.7, "mean_absolute_difference_in_changes_between_members_as_percent_of_their_mean_size": null}}}]}